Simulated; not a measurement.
{"series": "Defects between the sites in monoclinic ZrO2, at the charge +1", "what_changes": "the guest", "about": "These values are gathered from the members' own records, and the series may have further members that aren't given here. A pair of members is compared in the methods that have both. The methods disagree on it if two put it in opposite orders, each by more than any stated margin, and it's otherwise too close to tell if one is within that margin. Signs are counted likewise. A percentage is null where the mean size is within the margin. Agreement between methods doesn't show that they're right.", "quantities": [{"quantity": "the relaxation volume with the Fermi level tied to the conduction band's edge, in Å³", "methods_and_checks": ["Plane-wave PAW DFT, from supercells' stresses, with each method on its own lattice. Against measurements, and as a share of their mean size, HSE06 missed the volumes of 12 dopants in Si, Ge, GaAs and diamond by 20% on average, the pressure shifts of 16 levels in Si, Ge, GaAs and InP by 19%, and the traceless dipoles of 6 defects in Si and diamond by 26%, with every clear sign right. Most of those levels' shifts are largely the band's own. No other host was checked, and so no oxide or nitride."], "members": [{"member": "an interstitial H", "HSE06": 0.3, "DD-r²SCAN": -0.5, "r²SCAN": -0.5}, {"member": "an interstitial N", "HSE06": 1.8, "DD-r²SCAN": 1.9, "r²SCAN": 2.3}], "agreement": {"margin": 0.7, "all methods": {"on_each_member's_sign": {"agree": 1, "disagree": 0, "too_close_to_tell": 1}, "on_each_pair's_order": {"agree": 1, "disagree": 0}}, "DD-r²SCAN against HSE06": {"on_each_member's_sign": {"agree": 1, "disagree": 0, "too_close_to_tell": 1}, "on_each_pair's_order": {"agree": 1, "disagree": 0}, "mean_difference": -0.35, "mean_absolute_difference_as_percent_of_the_mean_size": 42.9, "mean_absolute_difference_in_changes_between_members_as_percent_of_their_mean_size": 60.0}, "r²SCAN against HSE06": {"on_each_member's_sign": {"agree": 1, "disagree": 0, "too_close_to_tell": 1}, "on_each_pair's_order": {"agree": 1, "disagree": 0}, "mean_difference": -0.15, "mean_absolute_difference_as_percent_of_the_mean_size": 61.9, "mean_absolute_difference_in_changes_between_members_as_percent_of_their_mean_size": 86.7}}}]}